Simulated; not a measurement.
{"formula": "RaAl2As2O7", "space_group": "R32", "property": "Bader charges", "method": {"name": "r²SCAN, with Bader's analysis of the density", "program": "our DFT code", "known_error": "In our tests on over 100 crystals, our DFT code's and VASP's mean charges of an element differed by 0.01 e in the median, and by about 0.3 e at most, in perchlorates, where our DFT code's match a calculation with all the electrons."}, "notes": ["Sites are numbered by element in the order of the structure's list, and are given only where an element's atoms differ by 0.05 e or more.", "A Bader charge is not an oxidation state: in a salt it's usually smaller, and in an alloy it also counts how the atoms share the space.", "Our own script averages the atoms' charges, and gives any maximum of the density on a bond between two like atoms of a non-metal or metalloid to those atoms.", "The values leave out spin–orbit coupling.", "The remaining notes are on the crystal's structure and ground state.", "Nearly all the compounds of Ra from which the hull is built are copies of like elements' compounds, so a missing competing phase is likelier than usual.", "The gap in r²SCAN is typically 20 to 30% too narrow, by our tests."], "values": {"mean_charges_e": {"Ra": 1.74, "Al": 2.57, "As": 1.77, "O": -1.49}, "charges_of_unlike_sites_e": {"O1": -1.7, "O2": -1.45}, "mean_basin_volumes_Å3": {"Ra": 29.9, "Al": 3.5, "As": 20.4, "O": 17.7}}, "structure": {"cell": {"a": 5.357, "c": 24.45}, "sites": [["Ra", "3a", 0, 0, 0], ["Al", "6c", 0, 0, 0.4308], ["As", "6c", 0, 0, 0.2274], ["O", "3b", 0, 0, 0.5], ["O", "18f", 0.0108, 0.4504, 0.9314]], "relaxed_in": "r²SCAN", "starting_structure": "a guess, made by putting other elements into another crystal's structure, with its cell estimated from like compounds, by learned potentials and a fit to DFT's volumes"}, "ground_state": {"method": "r²SCAN", "program": "our DFT code", "energy_above_hull_meV_per_atom": 0, "magnetic_order": "none"}, "run_times": {"this_property": ["Our DFT code, r²SCAN single point with Bader charges (12 atoms, 196 k-points): 26 s on 4 vCPUs (Intel Xeon)."]}}